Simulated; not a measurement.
{"formula": "Sr2Ti7O16", "space_group": "R-3", "property": "elastic stiffness", "method": {"name": "r²SCAN, from the stresses under strains of about 1% with the atoms relaxed, at 0 K", "program": "dft", "known_error": "In our tests of r²SCAN on semiconductors and insulators without moments, the bulk modulus was typically 6% from the measured one (167 crystals), and the shear modulus 4%, mostly too high (57)."}, "notes": ["The constants are the independent ones, in Voigt's notation, with x along a and y in the plane of a and b.", "The first three moduli are a polycrystal's, as Hill's means of Reuss's and Voigt's bounds, and they give the sound speeds and the Debye temperature. The hydrostatic bulk modulus is a single crystal's, in the limit of zero pressure. The minimum conductivity is Cahill's estimate of what vibrations alone would carry in the same solid fully disordered, at high temperature, and isn't the crystal's.", "An elastically stable crystal can still have unstable vibrations.", "The remaining notes are on the crystal's structure and ground state.", "The gap in r²SCAN is typically 20 to 30% too narrow, by our tests."], "values": {"bulk_modulus_GPa": 207, "shear_modulus_GPa": 92.0, "young_modulus_GPa": 240, "poisson_ratio": 0.31, "elastically_stable": true, "elastic_constants_GPa": {"C11": 305, "C12": 163, "C13": 139, "C33": 378, "C44": 119, "C14": 2.8, "C15": 26.6}, "density_g_per_cm3": 4.74, "hydrostatic_bulk_modulus_GPa": 207, "bulk_modulus_bounds_GPa": [207, 208], "shear_modulus_bounds_GPa": [85.8, 98.2], "universal_anisotropy_index": 0.73, "bulk_over_shear_modulus": 2.26, "young_moduli_along_x_y_z_GPa": [191, 191, 295], "linear_compressibilities_along_x_y_z_per_TPa": [1.73, 1.73, 1.37], "longitudinal_sound_speed_km_per_s": 8.34, "transverse_sound_speed_km_per_s": 4.4, "mean_sound_speed_km_per_s": 4.92, "debye_temperature_K": 665, "minimum_lattice_thermal_conductivity_W_per_m_K": 2.0}, "structure": {"cell": {"a": 6.094, "c": 25.025}, "sites": [["Sr", "6c", 0, 0, 0.3333], ["Ti", "3a", 0, 0, 0], ["Ti", "18f", 0.0007, 0.3731, 0.8831], ["O", "6c", 0, 0, 0.2323], ["O", "6c", 0, 0, 0.4322], ["O", "18f", 0.0059, 0.2699, 0.9551], ["O", "18f", 0.0171, 0.2837, 0.1373]], "relaxed_in": "r²SCAN", "starting_structure": "a guess, made by putting other elements into a known structure and scaling its cell"}, "ground_state": {"method": "r²SCAN", "program": "dft", "energy_above_hull_meV_per_atom": 69, "magnetic_order": "none"}, "run_times": {"this_property": ["r²SCAN relaxation in a fixed cell for the elastic constants, 4 runs (25 atoms, 81 k-points): from 28 s (5 steps) to 43 s (6 steps) on 16 vCPUs (AMD EPYC), summing to 2.2 min."]}}